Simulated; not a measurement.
{"series": "Wet etching by water, helped by H₂PO₄⁻, with 3 further water molecules: SiF₃ bound to another Si through O", "what_changes": "the group that leaves", "about": "These values are gathered from the members' own records, and the series may have further members that aren't given here. A pair of members is compared in the methods that have both. The methods disagree on it if two put it in opposite orders, each by more than any stated margin, and it's otherwise too close to tell if one is within that margin. Signs are counted likewise. A percentage is null where the mean size is within the margin. Agreement between methods doesn't show that they're right.", "quantities": [{"quantity": "the free-energy barrier at 25 °C, in kJ/mol, as the largest rise from the separate reactants, their complex or an intermediate", "methods_and_checks": ["Each cluster is a free molecule, whose name gives the bond that breaks after a dash, or as atoms 1 and 2 of its SMILES, and one step's rate isn't a film's etch rate. The functionals' values are def2-TZVPD single points by PySCF 2.15.1, in SMD water unless another continuum is named, on B3LYP-D4's structures, which a learned potential proposed, and with B3LYP-D4's vibrations. Any CCSD(T) is Psi4 1.11's DLPNO, with MP2's correction to the basis limit and ωB97M-V's solvation. The separate reactants are the cluster alone, and the etchant with its waters, each at 1 mol/L but for water, which is pure. Every method's barrier is along the path whose top is the lowest found by ωB97M-V, though it may start from a minimum beside that path, and every method's highest free energy is on that same path, which needn't be the lowest by the other methods. These calculations missed their check against measurements. ωB97M-V's barriers are 13 kJ/mol (17%) off on average for molecules in water, and order 49 of 53 clearly different pairs rightly, but its differences are about as far off as the measured ones are large. Against films' etch rates it's 27 kJ/mol (30%) off for Si, Ge and their compounds, and 44 (54%) too low for metals' oxides. It orders only 24 of 35 clear pairs of films rightly, and wrongly makes nitride faster than silica in dilute HF, and Ge slower than Si in H₂O₂.", "Water's own path also runs in such a bath, so a barrier above water's doesn't mean that this etchant slows the step."], "members": [{"member": "SiF₃–OSiH₃", "note": "Associative. Its record lists a doubt.", "ωB97M-V": 47.8, "PBE0-D3(BJ)": 44.6, "r²SCAN-D4": 45.6, "LC-ωPBE-D3(BJ)": 51.6, "ωB97M-V in C-PCM": 48.7}, {"member": "SiF₃–OSi(OH)₃", "note": "Associative. Its record lists a doubt.", "ωB97M-V": 45.6, "PBE0-D3(BJ)": 49.0, "r²SCAN-D4": 49.7, "LC-ωPBE-D3(BJ)": 48.7, "ωB97M-V in C-PCM": 56.2}], "agreement": {"margin": 4.0, "all methods": {"on_each_member's_sign": {"agree": 2, "disagree": 0}, "on_each_pair's_order": {"agree": 0, "disagree": 0, "too_close_to_tell": 1}}, "PBE0-D3(BJ) against ωB97M-V": {"on_each_member's_sign": {"agree": 2, "disagree": 0}, "on_each_pair's_order": {"agree": 0, "disagree": 0, "too_close_to_tell": 1}, "mean_difference": 0.1, "mean_absolute_difference_as_percent_of_the_mean_size": 7.1, "mean_absolute_difference_in_changes_between_members_as_percent_of_their_mean_size": null}, "r²SCAN-D4 against ωB97M-V": {"on_each_member's_sign": {"agree": 2, "disagree": 0}, "on_each_pair's_order": {"agree": 0, "disagree": 0, "too_close_to_tell": 1}, "mean_difference": 0.95, "mean_absolute_difference_as_percent_of_the_mean_size": 6.7, "mean_absolute_difference_in_changes_between_members_as_percent_of_their_mean_size": null}, "LC-ωPBE-D3(BJ) against ωB97M-V": {"on_each_member's_sign": {"agree": 2, "disagree": 0}, "on_each_pair's_order": {"agree": 0, "disagree": 0, "too_close_to_tell": 1}, "mean_difference": 3.45, "mean_absolute_difference_as_percent_of_the_mean_size": 7.4, "mean_absolute_difference_in_changes_between_members_as_percent_of_their_mean_size": null}, "ωB97M-V in C-PCM against ωB97M-V": {"on_each_member's_sign": {"agree": 2, "disagree": 0}, "on_each_pair's_order": {"agree": 0, "disagree": 0, "too_close_to_tell": 1}, "mean_difference": 5.75, "mean_absolute_difference_as_percent_of_the_mean_size": 12.3, "mean_absolute_difference_in_changes_between_members_as_percent_of_their_mean_size": null}}}, {"quantity": "the path's highest free energy above the separate reactants at 25 °C, in kJ/mol", "methods_and_checks": ["Each cluster is a free molecule, whose name gives the bond that breaks after a dash, or as atoms 1 and 2 of its SMILES, and one step's rate isn't a film's etch rate. The functionals' values are def2-TZVPD single points by PySCF 2.15.1, in SMD water unless another continuum is named, on B3LYP-D4's structures, which a learned potential proposed, and with B3LYP-D4's vibrations. Any CCSD(T) is Psi4 1.11's DLPNO, with MP2's correction to the basis limit and ωB97M-V's solvation. The separate reactants are the cluster alone, and the etchant with its waters, each at 1 mol/L but for water, which is pure. Every method's barrier is along the path whose top is the lowest found by ωB97M-V, though it may start from a minimum beside that path, and every method's highest free energy is on that same path, which needn't be the lowest by the other methods. These calculations missed their check against measurements. ωB97M-V's barriers are 13 kJ/mol (17%) off on average for molecules in water, and order 49 of 53 clearly different pairs rightly, but its differences are about as far off as the measured ones are large. Against films' etch rates it's 27 kJ/mol (30%) off for Si, Ge and their compounds, and 44 (54%) too low for metals' oxides. It orders only 24 of 35 clear pairs of films rightly, and wrongly makes nitride faster than silica in dilute HF, and Ge slower than Si in H₂O₂.", "Water's own path also runs in such a bath, so a barrier above water's doesn't mean that this etchant slows the step."], "members": [{"member": "SiF₃–OSiH₃", "ωB97M-V": 32.8, "PBE0-D3(BJ)": 32.4, "r²SCAN-D4": 28.9, "LC-ωPBE-D3(BJ)": 34.2, "ωB97M-V in C-PCM": 34.9}, {"member": "SiF₃–OSi(OH)₃", "ωB97M-V": 20.0, "PBE0-D3(BJ)": 20.5, "r²SCAN-D4": 16.0, "LC-ωPBE-D3(BJ)": 20.6, "ωB97M-V in C-PCM": 24.0}], "agreement": {"margin": 4.0, "all methods": {"on_each_member's_sign": {"agree": 2, "disagree": 0}, "on_each_pair's_order": {"agree": 1, "disagree": 0}}, "PBE0-D3(BJ) against ωB97M-V": {"on_each_member's_sign": {"agree": 2, "disagree": 0}, "on_each_pair's_order": {"agree": 1, "disagree": 0}, "mean_difference": 0.05, "mean_absolute_difference_as_percent_of_the_mean_size": 1.7, "mean_absolute_difference_in_changes_between_members_as_percent_of_their_mean_size": 7.0}, "r²SCAN-D4 against ωB97M-V": {"on_each_member's_sign": {"agree": 2, "disagree": 0}, "on_each_pair's_order": {"agree": 1, "disagree": 0}, "mean_difference": -3.95, "mean_absolute_difference_as_percent_of_the_mean_size": 15.0, "mean_absolute_difference_in_changes_between_members_as_percent_of_their_mean_size": 0.8}, "LC-ωPBE-D3(BJ) against ωB97M-V": {"on_each_member's_sign": {"agree": 2, "disagree": 0}, "on_each_pair's_order": {"agree": 1, "disagree": 0}, "mean_difference": 1.0, "mean_absolute_difference_as_percent_of_the_mean_size": 3.8, "mean_absolute_difference_in_changes_between_members_as_percent_of_their_mean_size": 6.3}, "ωB97M-V in C-PCM against ωB97M-V": {"on_each_member's_sign": {"agree": 2, "disagree": 0}, "on_each_pair's_order": {"agree": 1, "disagree": 0}, "mean_difference": 3.05, "mean_absolute_difference_as_percent_of_the_mean_size": 11.6, "mean_absolute_difference_in_changes_between_members_as_percent_of_their_mean_size": 14.8}}}]}